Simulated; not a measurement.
{"material": "F-43m ZrCoBi(110) on Fm-3m Rb₂S(110)", "family": "junctions of semiconductors and insulators", "design": {"substrate": "Rb2S", "film": "ZrCoBi", "fit": 1}, "method": "One abrupt interface between two stoichiometric slabs in vacuum, at 0 K, with the film strained to the substrate. Indices are on the axes of each space group's standard setting. Each crystal was relaxed beforehand in r²SCAN+rVV10 in VASP. The learned potential PET-MAD ranked its faces and endings, and with D3 chose the arrangement, and but for magnetic metals and some other magnets set the film's thinning and inner displacements and each slab's far face, which DFT holds as they are. r²SCAN+rVV10 in our DFT code (PAW, 480 eV, dipole correction) relaxed up to 6 Å on each side of the interface, and the same atoms of each slab alone, for up to three pairs of endings. The values are those of the pair with the highest work of separation less the cost of its two cuts, which is the potential's less what the bare slabs gain in DFT. Band edges are those of the unstrained bulk crystals in HSE06, plus any spin–orbit shift from r²SCAN in VASP, lined up by the atoms' potentials in each slab's middle, and followed to the interface along any field there.", "check_against_measurements": {"summary": "The valence offsets were compared with published measurements on 103 pairs, whatever face was measured, and the conduction offsets on 40, many of them derived from measured gaps. They were 0.91 and 0.93 eV off (root mean square). Half of the valence offsets were within 0.38 eV, but 19 missed by over 1 eV, and the worst by 3.9 eV. Sorted afterwards, those with a face that is said to be made neutral by a partly filled plane, or with a warning of a field, did no better than predicting no change, and those with a gap of over 6 eV were about 1.2 eV off. The work and the dipole are unchecked. About a fifth of the library was added after this comparison: most of its magnets, ordered alloys and semimetals, every crystal of over 24 atoms, and those with Pr, Nd or a noble gas.", "properties": {"valence offset": {"bar": "missed, with a mean error in a change of 0.92 eV, against a bar of 0.35 and 1.76 for predicting no change", "least_change_taken_as_resolved": "0.95 eV"}, "conduction offset": {"bar": "missed, with a mean error in a change of 0.70 eV, against a bar of 0.35 and 1.42 for predicting no change", "least_change_taken_as_resolved": "0.95 eV"}}}, "known_limit": "Our DFT code often warns that a k-mesh, which is shifted off Γ, lacks the crystal's symmetry. For 107 bulk crystals with that warning, the HSE06 gaps were within 0.1 eV of VASP's. Its effect on the slabs is untested.", "warnings": ["Nothing tests how far the two crystals would react in time, or whether this interface could be grown. Other faces, endings or oxygen contents can give very different values."], "caution": "Some of these results are doubtful; see the notes after them.", "substrate": {"formula": "Rb2S", "space_group": "Fm-3m", "lattice_lengths_A": [7.717, 7.717, 7.717], "face": "(110)", "cells_in_the_ending": 1, "outer_planes_before_relaxing": "Rb₂S, Rb₂S at 2.7 Å", "on_the_relaxed_bare_face": "each element's outermost atom lies at a depth of 0.0 Å for Rb and 0.2 Å for S", "hse06_gap_eV": 2.96, "r2scan_rvv10_gap_without_spin_orbit_coupling_eV": 2.27, "spin_orbit_coupling_included": true, "bare_ionisation_energy_eV": 4.08, "bare_electron_affinity_eV": 1.12}, "film": {"formula": "ZrCoBi", "space_group": "F-43m", "lattice_lengths_A": [6.167, 6.167, 6.167], "face": "(110)", "cells_in_the_ending": 1, "outer_planes_before_relaxing": "ZrCoBi, ZrCoBi at 2.2 Å", "on_the_relaxed_bare_face": "each element's outermost atom lies at a depth of 0.0 Å for Bi, 0.4 Å for Zr and 0.4 Å for Co", "note": "The lattice lengths are the unstrained crystal's, and the bare levels the strained film's.", "hse06_gap_eV": 1.3, "r2scan_rvv10_gap_without_spin_orbit_coupling_eV": 1.14, "spin_orbit_coupling_included": true, "bare_ionisation_energy_eV": 4.56, "bare_electron_affinity_eV": 3.26}, "fit": "3 cells of ZrCoBi(110) on 2 of Rb₂S(110), with [1-1-2] along [001], in 84.2 Å² and 141 atoms; the film is strained by +2.2% and +2.2% in the plane and −1.7% along its normal", "values": {"valence_offset_eV": 2.23, "conduction_offset_eV": 0.56, "work_of_separation_J_per_m2": 0.98, "shortest_distance_across_A": 2.34, "interface_dipole_eV": 2.71, "alignment": "staggered (type II), with the lower conduction edge in Rb₂S and the higher valence edge in ZrCoBi"}, "standard_errors": {}, "definitions": {"valence_offset_eV": "The film's valence edge less the substrate's.", "conduction_offset_eV": "The film's conduction edge less the substrate's.", "work_of_separation_J_per_m2": "The energy to part the interface into two relaxed slabs, with the film still strained.", "shortest_distance_across_A": "The shortest distance between an atom of the substrate and one of the film.", "interface_dipole_eV": "How far joining raises the film's levels against the substrate's, from where a common vacuum level puts them."}, "search": ["the learned potential PET-MAD, with D3's dispersion, relaxed 32 placings, and has a work of separation of 1.08 J/m² for this one", "Rb₂S ends, before relaxing and in one cell of its face, in Rb₂S, Rb₂S at 2.7 Å", "ZrCoBi ends, before relaxing and in one cell of its face, in ZrCoBi, ZrCoBi at 2.2 Å"], "other_endings": [], "bonding": "shortest distance across 2.34 Å (Co–S, the film's atom first); contacts within 1.17 times their covalent radii and 0.7 Å of both atoms' shortest: Co–S 1.2 per nm² at 2.34 Å, Zr–S 3.6 per nm² at 2.59–2.73 Å, Zr–Rb 1.2 per nm² at 3.31 Å, Bi–Rb 8.3 per nm² at 3.35–3.95 Å, Co–Rb 3.6 per nm² at 3.39–4.03 Å", "structure": {"cell_A": [[0.0, 7.717, 0.0], [-10.913, 0.0, 0.0], [0.0, 0.0, 56.0]], "symbols": "Rb Rb S Rb Rb S Rb Rb S Rb Rb S Rb Rb S Rb Rb S Rb Rb S Rb Rb S Rb Rb S Rb Rb S Rb Rb S Rb Rb S Rb Rb S Rb Rb S Zr Co Bi Zr Co Bi Zr Co Bi Zr Co Bi Zr Co Bi Zr Co Bi Zr Co Bi Zr Co Bi Zr Co Bi Zr Co Bi Zr Co Bi Zr Co Bi Zr Co Bi Zr Co Bi Zr Co Bi Zr Co Bi Zr Co Bi Zr Co Bi Zr Co Bi Zr Co Bi Zr Co Bi Zr Co Bi Zr Co Bi Zr Co Bi Zr Co Bi Zr Co Bi Zr Co Bi Zr Co Bi Zr Co Bi Zr Co Bi Zr Co Bi Zr Co Bi Zr Co Bi", "substrate_atoms": 42, "positions_from_the_learned_potential_A": [[-2.73, 1.82, 7.56], [-2.73, 5.89, 7.56], [-5.47, 7.71, 7.79], [-5.46, 5.76, 10.39], [-5.46, 1.95, 10.38], [-2.74, 3.86, 10.24], [-2.73, 1.93, 13.07], [-2.73, 5.79, 13.07], [-5.46, 0.0, 13.07], [-5.46, 5.79, 15.8], [-5.46, 1.93, 15.8], [-2.73, 3.86, 15.8], [-2.73, 1.93, 18.53], [-2.73, 5.79, 18.53], [-5.46, 0.0, 18.53], [-5.51, 5.84, 21.21], [-5.45, 1.9, 21.16], [-2.78, 3.77, 21.25], [-2.36, 1.72, 23.95], [-3.21, 5.44, 23.96], [-5.45, 0.1, 24.11], [-8.19, 1.82, 7.56], [-8.19, 5.89, 7.56], [-0.01, 7.71, 7.79], [-0.0, 5.76, 10.39], [-0.0, 1.95, 10.38], [-8.19, 3.86, 10.24], [-8.18, 1.93, 13.07], [-8.18, 5.79, 13.07], [0.0, 0.0, 13.07], [0.0, 5.79, 15.8], [0.0, 1.93, 15.8], [-8.18, 3.86, 15.8], [-8.18, 1.93, 18.53], [-8.18, 5.79, 18.53], [0.0, 0.0, 18.53], [-0.09, 5.6, 21.12], [-10.76, 2.04, 21.28], [-8.16, 3.96, 21.28], [-6.94, 2.96, 24.17], [-8.78, 6.5, 23.89], [-0.16, 4.12, 25.26], [-1.99, 5.39, 48.08], [-1.08, 2.83, 48.01], [-0.16, 0.25, 48.44], [-1.95, 1.59, 46.16], [-1.09, 6.66, 46.12], [-0.12, 4.17, 46.03], [-1.98, 5.41, 43.93], [-1.06, 2.84, 43.93], [-0.15, 0.28, 43.97], [-1.97, 1.56, 41.82], [-1.06, 6.7, 41.82], [-3.77, 6.72, 41.82], [-9.24, 2.85, 39.67], [-1.06, 2.84, 39.67], [-0.14, 0.29, 39.67], [-1.97, 1.56, 37.53], [-1.06, 6.7, 37.53], [-3.77, 6.72, 37.53], [-1.97, 5.42, 35.39], [-1.06, 2.84, 35.39], [-0.14, 0.29, 35.39], [-1.97, 1.56, 33.24], [-1.06, 6.7, 33.24], [-3.77, 6.72, 33.24], [-2.0, 5.42, 31.13], [-1.08, 2.82, 31.16], [-0.13, 0.28, 31.1], [-1.96, 1.57, 28.95], [-1.05, 6.66, 28.96], [-3.77, 6.77, 28.97], [-1.84, 5.31, 27.0], [-1.05, 2.87, 27.03], [-0.19, 0.25, 26.67], [-5.63, 0.25, 48.08], [-4.71, 5.4, 48.01], [-3.8, 2.83, 48.44], [-5.59, 4.16, 46.16], [-4.73, 1.52, 46.12], [-3.76, 6.75, 46.03], [-5.62, 0.26, 43.93], [-4.7, 5.41, 43.93], [-3.78, 2.85, 43.97], [-5.61, 4.14, 41.82], [-4.7, 1.56, 41.82], [-7.41, 1.57, 41.82], [-1.97, 5.42, 39.67], [-4.7, 5.41, 39.67], [-3.77, 2.86, 39.67], [-5.61, 4.14, 37.53], [-4.7, 1.56, 37.53], [-7.41, 1.57, 37.53], [-5.61, 0.28, 35.39], [-4.7, 5.41, 35.39], [-3.77, 2.86, 35.39], [-5.61, 4.14, 33.24], [-4.7, 1.56, 33.24], [-7.41, 1.57, 33.24], [-5.61, 0.28, 31.1], [-4.69, 5.42, 31.12], [-3.79, 2.85, 31.1], [-5.59, 4.16, 28.95], [-4.71, 1.54, 28.95], [-7.38, 1.59, 28.93], [-5.67, 0.12, 26.66], [-4.72, 5.4, 27.04], [-3.82, 2.89, 26.8], [-9.27, 2.82, 48.08], [-8.35, 0.26, 48.01], [-7.44, 5.4, 48.44], [-9.23, 6.73, 46.16], [-8.37, 4.09, 46.12], [-7.4, 1.6, 46.03], [-9.25, 2.83, 43.93], [-8.34, 0.27, 43.93], [-7.42, 5.42, 43.97], [-9.24, 6.71, 41.82], [-8.34, 4.13, 41.82], [-0.14, 4.15, 41.82], [-5.61, 0.28, 39.67], [-8.34, 0.27, 39.67], [-7.41, 5.43, 39.67], [-9.24, 6.71, 37.53], [-8.34, 4.13, 37.53], [-0.14, 4.15, 37.53], [-9.24, 2.85, 35.39], [-8.34, 0.27, 35.39], [-7.41, 5.43, 35.39], [-9.24, 6.71, 33.24], [-8.34, 4.13, 33.24], [-0.14, 4.15, 33.24], [-9.21, 2.81, 31.13], [-8.33, 0.28, 31.1], [-7.42, 5.44, 31.1], [-9.23, 6.75, 28.9], [-8.39, 4.09, 28.99], [-0.12, 4.16, 29.13], [-9.43, 2.87, 26.94], [-8.38, 0.27, 26.97], [-7.43, 5.36, 26.81]], "relaxed_positions_A": [[-2.73, 1.82, 7.56], [-2.73, 5.89, 7.56], [-5.47, 7.71, 7.79], [-5.46, 5.76, 10.39], [-5.46, 1.95, 10.38], [-2.74, 3.86, 10.24], [-2.73, 1.93, 13.07], [-2.73, 5.79, 13.07], [-5.46, 0.0, 13.07], [-5.46, 5.79, 15.8], [-5.46, 1.93, 15.8], [-2.73, 3.86, 15.8], [-2.73, 1.93, 18.53], [-2.73, 5.79, 18.53], [-5.46, 0.0, 18.53], [-5.53, 5.83, 21.27], [-5.46, 1.88, 21.21], [-2.78, 3.77, 21.17], [-2.39, 1.6, 23.99], [-3.19, 5.36, 23.96], [-5.49, 0.02, 24.07], [-8.19, 1.82, 7.56], [-8.19, 5.89, 7.56], [-0.01, 7.71, 7.79], [-0.0, 5.76, 10.39], [-0.0, 1.95, 10.38], [-8.19, 3.86, 10.24], [-8.18, 1.93, 13.07], [-8.18, 5.79, 13.07], [0.0, 0.0, 13.07], [0.0, 5.79, 15.8], [0.0, 1.93, 15.8], [-8.18, 3.86, 15.8], [-8.18, 1.93, 18.53], [-8.18, 5.79, 18.53], [0.0, 0.0, 18.53], [-0.11, 5.62, 21.18], [-10.76, 2.06, 21.42], [-8.16, 3.94, 21.22], [-6.89, 2.92, 24.26], [-8.89, 6.38, 23.96], [-0.22, 4.03, 25.19], [-1.97, 5.43, 48.08], [-1.06, 2.86, 48.02], [-0.15, 0.29, 48.44], [-1.93, 1.62, 46.16], [-1.08, 6.7, 46.13], [-0.1, 4.21, 46.03], [-1.96, 5.44, 43.93], [-1.05, 2.88, 43.93], [-0.13, 0.31, 43.98], [-1.95, 1.6, 41.82], [-1.04, 6.74, 41.82], [-3.76, 6.75, 41.82], [-9.23, 2.89, 39.68], [-1.04, 2.88, 39.68], [-0.12, 0.32, 39.68], [-1.95, 1.6, 37.53], [-1.04, 6.74, 37.53], [-3.76, 6.75, 37.53], [-1.95, 5.46, 35.39], [-1.04, 2.88, 35.39], [-0.12, 0.32, 35.39], [-1.95, 1.6, 33.25], [-1.04, 6.74, 33.25], [-3.76, 6.75, 33.25], [-1.99, 5.45, 31.12], [-1.06, 2.86, 31.16], [-0.12, 0.31, 31.09], [-1.95, 1.6, 28.96], [-1.05, 6.67, 28.94], [-3.75, 6.81, 28.95], [-1.83, 5.32, 26.98], [-1.04, 2.87, 27.05], [-0.2, 0.27, 26.64], [-5.61, 0.29, 48.08], [-4.7, 5.44, 48.02], [-3.78, 2.86, 48.44], [-5.57, 4.2, 46.16], [-4.71, 1.55, 46.13], [-3.74, 6.78, 46.03], [-5.6, 0.3, 43.93], [-4.68, 5.45, 43.93], [-3.77, 2.89, 43.98], [-5.59, 4.17, 41.82], [-4.68, 1.59, 41.82], [-7.4, 1.61, 41.82], [-1.95, 5.46, 39.68], [-4.68, 5.45, 39.68], [-3.76, 2.9, 39.68], [-5.59, 4.17, 37.53], [-4.68, 1.59, 37.53], [-7.4, 1.61, 37.53], [-5.59, 0.31, 35.39], [-4.68, 5.45, 35.39], [-3.76, 2.9, 35.39], [-5.59, 4.17, 33.25], [-4.68, 1.59, 33.25], [-7.4, 1.61, 33.25], [-5.6, 0.31, 31.08], [-4.68, 5.46, 31.11], [-3.77, 2.88, 31.1], [-5.56, 4.2, 28.96], [-4.7, 1.57, 28.95], [-7.35, 1.64, 28.9], [-5.66, 0.11, 26.66], [-4.7, 5.45, 26.99], [-3.83, 2.88, 26.76], [-9.25, 2.86, 48.08], [-8.33, 0.29, 48.02], [-7.42, 5.44, 48.44], [-9.21, 6.77, 46.16], [-8.35, 4.12, 46.13], [-7.38, 1.64, 46.03], [-9.24, 2.87, 43.93], [-8.32, 0.3, 43.93], [-7.4, 5.46, 43.98], [-9.23, 6.74, 41.82], [-8.32, 4.16, 41.82], [-0.12, 4.18, 41.82], [-5.59, 0.31, 39.68], [-8.32, 0.31, 39.68], [-7.4, 5.47, 39.68], [-9.23, 6.74, 37.53], [-8.32, 4.16, 37.53], [-0.12, 4.18, 37.53], [-9.23, 2.89, 35.39], [-8.32, 0.31, 35.39], [-7.4, 5.47, 35.39], [-9.23, 6.74, 33.25], [-8.32, 4.16, 33.25], [-0.12, 4.18, 33.25], [-9.2, 2.84, 31.12], [-8.32, 0.32, 31.09], [-7.42, 5.47, 31.09], [-9.22, 6.78, 28.88], [-8.38, 4.12, 28.96], [-0.1, 4.18, 29.13], [-9.46, 2.88, 26.92], [-8.33, 0.28, 26.93], [-7.43, 5.35, 26.79]], "largest_force_eV_per_A": 0.039}, "notes_on_the_results": {"warnings": ["Alone, the slab of ZrCoBi has states deep in its gap, as a face that isn't fully reconstructed does. Its bare levels, the dipole and the work may therefore be far from a real surface's, and so may the line-up where the crystals hardly bond.", "The joined cell has rearranged, moving an atom of S in Rb₂S by 4.2 Å, and another search could end elsewhere."]}, "run_times": ["structure search with the learned potential PET-MAD and D3 (141 atoms): 179 s on 16 vCPUs (AMD EPYC).", "r²SCAN+rVV10 potentials and edges of a bulk crystal in our DFT code, 2 runs (3 atoms): 4 to 6 s each on 16 vCPUs (AMD EPYC).", "HSE06 band edges of a bulk crystal in our DFT code, 2 runs (3 atoms): 5 to 12 s each on 16 vCPUs (AMD EPYC, Intel Xeon).", "r²SCAN+rVV10 relaxation of a slab in our DFT code, 3 runs (42 to 141 atoms): 30 to 417 s each on 16 vCPUs (AMD EPYC, Intel Xeon).", "r²SCAN+rVV10 single point of a slab in our DFT code, 3 runs (42 to 141 atoms): 46 to 372 s each on 16 vCPUs (AMD EPYC, Intel Xeon)."]}